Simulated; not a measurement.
{"series": "Adsorption of the hydrides of C, N, O and F on bare anatase TiO₂(101)", "what_changes": "the element", "about": "These values are gathered from the members' own records, and the series may have further members that aren't given here. A pair of members is compared in the methods that have both. The methods disagree on it if two put it in opposite orders, each by more than any stated margin, and it's otherwise too close to tell if one is within that margin. Signs are counted likewise. A percentage is null where the mean size is within the margin. Agreement between methods doesn't show that they're right.", "quantities": [{"quantity": "adsorption energy, in eV", "methods_and_checks": ["Plane-wave PAW DFT, with one adsorbate in a periodic slab's cell. A learned potential proposed the poses, r²SCAN+rVV10 relaxed the best, and the other functionals took its lowest structure, which they relaxed again on metals and left as it was elsewhere, so another form may be lower in them. Each value is for the lowest structure found in which the adsorbate stays whole, counted from the clean slab and the free adsorbate, and is negative for binding. A member that reacted in every start, or in effect in its lowest structure, is missing. Reactions weren't searched for and no barrier was calculated, so a member with no remark on a lower product may be only metastable too. Members can also differ in their cell, as each one's coverage shows, and unlike surfaces in their slab's thickness and in how fully they're ended."], "members": [{"member": "CH4", "note": "0.9 per nm²; H partly bonded to the surface's Ti at 2.60 Å", "r²SCAN+rVV10": -0.25, "rev-vdW-DF2": -0.19, "RPBE-D3": -0.25, "HSE06-D3": -0.27, "ωB97M-V": -0.26}, {"member": "NH3", "note": "0.9 per nm²; N bonded to the surface's Ti at 2.27 Å", "r²SCAN+rVV10": -1.3, "rev-vdW-DF2": -1.16, "RPBE-D3": -1.13, "HSE06-D3": -1.27, "ωB97M-V": -1.28}, {"member": "H2O", "note": "0.9 per nm²; O bonded to the surface's Ti at 2.25 Å, hydrogen-bonded", "r²SCAN+rVV10": -1.04, "rev-vdW-DF2": -0.9, "RPBE-D3": -0.85, "HSE06-D3": -0.92, "ωB97M-V": -0.99}, {"member": "HF", "note": "0.9 per nm²; F bonded to the surface's Ti at 2.38 Å, hydrogen-bonded; its class is unchecked against measurements", "r²SCAN+rVV10": -0.7, "rev-vdW-DF2": -0.57, "RPBE-D3": -0.5, "HSE06-D3": -0.56, "ωB97M-V": -0.63}], "agreement": {"margin": 0.05, "all methods": {"on_each_member's_sign": {"agree": 4, "disagree": 0}, "on_each_pair's_order": {"agree": 6, "disagree": 0}}, "rev-vdW-DF2 against r²SCAN+rVV10": {"on_each_member's_sign": {"agree": 4, "disagree": 0}, "on_each_pair's_order": {"agree": 6, "disagree": 0}, "mean_difference": 0.118, "mean_absolute_difference_as_percent_of_the_mean_size": 14.3, "mean_absolute_difference_in_changes_between_members_as_percent_of_their_mean_size": 7.2}, "RPBE-D3 against r²SCAN+rVV10": {"on_each_member's_sign": {"agree": 4, "disagree": 0}, "on_each_pair's_order": {"agree": 6, "disagree": 0}, "mean_difference": 0.14, "mean_absolute_difference_as_percent_of_the_mean_size": 17.0, "mean_absolute_difference_in_changes_between_members_as_percent_of_their_mean_size": 17.8}, "HSE06-D3 against r²SCAN+rVV10": {"on_each_member's_sign": {"agree": 4, "disagree": 0}, "on_each_pair's_order": {"agree": 6, "disagree": 0}, "mean_difference": 0.0675, "mean_absolute_difference_as_percent_of_the_mean_size": 9.4, "mean_absolute_difference_in_changes_between_members_as_percent_of_their_mean_size": 16.3}, "ωB97M-V against r²SCAN+rVV10": {"on_each_member's_sign": {"agree": 4, "disagree": 0}, "on_each_pair's_order": {"agree": 6, "disagree": 0}, "mean_difference": 0.0325, "mean_absolute_difference_as_percent_of_the_mean_size": 4.6, "mean_absolute_difference_in_changes_between_members_as_percent_of_their_mean_size": 7.7}}}]}